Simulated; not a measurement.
{"formula": "RaAu2F12", "space_group": "P-4m2", "property": "effective masses", "method": {"name": "r²SCAN+rVV10 without spin–orbit coupling or phonons, as the bare bands' conductivity masses, averaged over each edge's carriers at 300 K", "program": "The DFT code and BoltzTraP2 26.3.1"}, "notes": ["A carrier's mass is the harmonic mean over directions.", "The distance to the next band is the least at one k-point, among the states within 0.1 eV of the edge.", "Spin–orbit coupling on its heavy atoms can change the masses markedly.", "The remaining notes are on the crystal's structure and ground state.", "Rough estimates, from structures that learned potentials relaxed, put some other structures of this formula higher, and DFT didn't calculate them.", "Nearly all the compounds of Ra from which the hull is built are copies of like elements' compounds, so a missing competing phase is likelier than usual.", "In our tests on compounds of Rh, Ir, Pd, Pt or Au with oxygen or a halogen, the gap in r²SCAN+rVV10 was typically 30 to 50% narrower than HSE06's, which may itself be too wide."], "caution": "Some of these results are doubtful; see the notes after them.", "values": {"electron_mass_mₑ": 1.6, "electron_masses_by_direction_mₑ": {"in the ab plane": 2.9, "along c": 0.83}, "electron_density_of_states_mass_mₑ": 2.1, "effective_density_of_conduction_states_at_300_K_per_cm3": 7.8e+19, "conduction_bottom_at": "Γ", "distance_to_the_next_conduction_band_eV": 0.0, "hole_mass_mₑ": 3.9, "hole_masses_by_direction_mₑ": {"in the ab plane": 3.2, "along c": 7.1}, "hole_density_of_states_mass_mₑ": 12, "effective_density_of_valence_states_at_300_K_per_cm3": 1.1e+21, "valence_top_at": "M", "distance_to_the_next_valence_band_eV": 0.0}, "structure": {"cell": {"a": 6.309, "c": 6.537}, "sites": [["Ra", "1a", 0, 0, 0], ["Au", "2g", 0, 0.5, 0.2917], ["F", "2g", 0, 0.5, -0.0033], ["F", "2g", 0, 0.5, 0.5809], ["F", "8l", 0.206, 0.2779, 0.2835]], "relaxed_in": "r²SCAN+rVV10", "starting_structure": "a guess, made by putting other elements into another crystal's structure, with its cell estimated from like compounds, by learned potentials and a fit to DFT's volumes"}, "ground_state": {"method": "r²SCAN+rVV10", "program": "dft", "energy_above_hull_meV_per_atom": 0, "magnetic_order": "none"}, "notes_on_the_results": {"notes": ["The valence band comes within 0.02 eV of its top at Γ too."], "on_the_method": {"known_error": "We have no test on bands as narrow as its holes', whose masses depend strongly on the functional, and whose real carriers often hop as small polarons."}}, "run_times": {"this_property": ["r²SCAN+rVV10 single point with band energies (15 atoms, 36 k-points, bands at 30 k-points): 76 s on 4 vCPUs (Intel Xeon).", "r²SCAN+rVV10 single point with band energies, 5 runs (15 atoms, 36 k-points): from 27 s (bands at 46 k-points) to 1.7 min (bands at 320 k-points) on 16 vCPUs (Intel Xeon), summing to 5.5 min.", "BoltzTraP2, band interpolation and Boltzmann transport (15 atoms, 9 bands, 460 irreducible k-points): 16 s on 4 vCPUs (AMD EPYC).", "Together these used 95 vCPU-minutes."]}}